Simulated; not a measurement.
{"series": "Pairs of C on a site of Si with a defect on a site of Si in silicon, at the charge 0", "what_changes": "the partner", "about": "These values are gathered from the members' own records, and the series may have further members that aren't given here. A pair of members is compared in the methods that have both. The methods disagree on it if two put it in opposite orders, each by more than any stated margin, and it's otherwise too close to tell if one is within that margin. Signs are counted likewise. A percentage is null where the mean size is within the margin. Agreement between methods doesn't show that they're right.", "quantities": [{"quantity": "the relaxation volume, in Å³", "methods_and_checks": ["Plane-wave PAW DFT, from supercells' stresses, with each method on its own lattice. Against measurements, and as a share of their mean size, HSE06 missed the volumes of 12 dopants in Si, Ge, GaAs and diamond by 20% on average, the pressure shifts of 16 levels in Si, Ge, GaAs and InP by 19%, and the traceless dipoles of 6 defects in Si and diamond by 26%, with every clear sign right. Most of those levels' shifts are largely the band's own. No other host was checked, and so no oxide or nitride."], "members": [{"member": "As on a site of Si", "note": "In the search this pair lay above its separated parts at every Fermi level, so it isn't bound, and would last only while they can't move.", "HSE06": -16.2, "DD-r²SCAN": -15.7, "r²SCAN": -15.8}, {"member": "Au on a site of Si", "HSE06": -22.1, "DD-r²SCAN": -21.8, "r²SCAN": -21.8}, {"member": "Bi on a site of Si", "HSE06": -6.6, "DD-r²SCAN": -5.9, "r²SCAN": -5.9}, {"member": "In on a site of Si", "HSE06": -12.3, "DD-r²SCAN": -12.1, "r²SCAN": -12.1}, {"member": "N on a site of Si", "HSE06": -35.5, "DD-r²SCAN": -35.4, "r²SCAN": -35.6}, {"member": "Pt on a site of Si", "HSE06": -28.3, "DD-r²SCAN": -27.7, "r²SCAN": -27.6}, {"member": "S on a site of Si", "HSE06": -18.7, "DD-r²SCAN": -18.6, "r²SCAN": -18.6}, {"member": "Sn on a site of Si", "HSE06": -12.8, "DD-r²SCAN": -12.4, "r²SCAN": -12.2}, {"member": "Te on a site of Si", "HSE06": -7.6, "DD-r²SCAN": -7.1, "r²SCAN": -7.0}, {"member": "Zn on a site of Si", "HSE06": -20.4, "DD-r²SCAN": -21.1, "r²SCAN": -21.6}, {"member": "a vacancy of Si", "HSE06": -29.7, "DD-r²SCAN": -28.6, "r²SCAN": -28.7}], "agreement": {"margin": 0.7, "all methods": {"on_each_member's_sign": {"agree": 11, "disagree": 0}, "on_each_pair's_order": {"agree": 53, "disagree": 0, "too_close_to_tell": 2}}, "DD-r²SCAN against HSE06": {"on_each_member's_sign": {"agree": 11, "disagree": 0}, "on_each_pair's_order": {"agree": 53, "disagree": 0, "too_close_to_tell": 2}, "mean_difference": 0.345, "mean_absolute_difference_as_percent_of_the_mean_size": 2.5, "mean_absolute_difference_in_changes_between_members_as_percent_of_their_mean_size": 4.5}, "r²SCAN against HSE06": {"on_each_member's_sign": {"agree": 11, "disagree": 0}, "on_each_pair's_order": {"agree": 53, "disagree": 0, "too_close_to_tell": 2}, "mean_difference": 0.3, "mean_absolute_difference_as_percent_of_the_mean_size": 2.8, "mean_absolute_difference_in_changes_between_members_as_percent_of_their_mean_size": 5.6}}}]}